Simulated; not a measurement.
{"formula": "Ba2Cu15Zn2", "space_group": "R-3m", "property": "Bader charges", "method": {"name": "r²SCAN, with Bader's analysis of the density", "program": "our DFT code", "known_error": "In our tests on over 100 crystals, our DFT code's and VASP's mean charges of an element differed by 0.01 e in the median, and by about 0.3 e at most, in perchlorates, where our DFT code's match a calculation with all the electrons."}, "notes": ["Sites are numbered by element in the order of the structure's list, and are given only where an element's atoms differ by 0.05 e or more.", "A Bader charge is not an oxidation state: in a salt it's usually smaller, and in an alloy it also counts how the atoms share the space.", "Our own script averages the atoms' charges, and gives any maximum of the density on a bond between two like atoms of a non-metal or metalloid to those atoms.", "Electrons between the atoms, as in an electride, count as an atom's unless the density has a maximum there."], "structure": {"cell": {"a": 8.789, "c": 12.747}, "sites": [["Ba", "6c", 0, 0, 0.3534], ["Cu", "9d", 0.5, 0, 0.5], ["Cu", "18f", 0.2837, 0, 0], ["Cu", "18h", 0.1582, 0.8418, 0.1744], ["Zn", "6c", 0, 0, 0.0978]], "relaxed_in": "r²SCAN", "starting_structure": "a guess, made by putting other elements into a known structure and scaling its cell"}, "values": {"mean_charges_e": {"Ba": 1.17, "Cu": -0.18, "Zn": 0.17}, "charges_of_unlike_sites_e": {"Cu1": -0.17, "Cu2": -0.15, "Cu3": -0.21}, "mean_basin_volumes_Å3": {"Ba": 22.9, "Cu": 14.1, "Zn": 13.3}}, "ground_state": {"method": "r²SCAN", "program": "our DFT code", "energy_above_hull_meV_per_atom": 71, "magnetic_order": "none"}, "run_times": {"this_property": ["Our DFT code, r²SCAN single point with Bader charges (19 atoms, 400 k-points): 42 s on 16 vCPUs (Intel Xeon)."]}}